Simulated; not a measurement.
{"property": "cleavage with guests", "host": "Ga2O3", "host_structure": "β-gallia-type", "plane": "(1 0 0)", "guest": "H between sites", "coverage": "5.64 per nm², which is 1 in 1 of the plane's own cells", "series": ["The cleavage of β-gallia-type Ga2O3 on (1 0 0), with guests between sites, 1 in 1 cell", "The cleavage of β-gallia-type Ga2O3 on (1 0 0), with H between sites"], "definition": "The guests lie in an ordered sheet at the cut. The work of separation is the energy to part the crystal at a cut, per unit area, and so is the sum of the two new faces' energies. The rigid one moves the two sides apart with no atom relaxed, and the traction is its slope with the opening. The relaxed work's change for each guest is the guest's energy on the new face less that in the crystal, which is the segregation energy in Rice and Wang's theory of embrittlement. A negative one weakens the crystal. The number of guests is fixed, as in a fast fracture, and every cell is neutral. The relaxed work takes them from their lowest form in the crystal to their lowest on a face, and the rigid one parts the crystal as it has relaxed around them. The rigid values are those of one cut. The cut one layer further along, or one that leaves the guests on the other half, can be weaker. Other defects of the same atoms in the crystal, such as a guest on a host atom's site, with that atom pushed out, weren't searched, and may be lower. The z axis is the plane's normal, so a slab's upper face is (1 0 0).", "method": "r²SCAN in VASP 6.6.1 (a patched build), on 20 sites that are 11.9 Å thick, in a cell of 3.04 × 5.82 Å, with about 12.5 Å of vacuum once they're apart. The learned potential PET-MAD ranked the plane's cuts, of which r²SCAN's lowest was taken, and searched the clean faces for a reconstruction in this cell. It then relaxed the guest from a grid over the faces and from just under them, and from the crystal's empty spheres and bonds near the cut, in 224 relaxations. r²SCAN relaxed the lowest forms, and every value and structure here is DFT's. In the crystal the plane's lattice and the cell's lean were held, and its height relaxed on the coarser mesh, so the traction at no opening isn't quite zero. Moments were tried with the guest in the crystal and on a face. Proposed forms in which a layer peels off were left out, since in a metastable crystal they begin another phase. So were clean faces on which the search's heat or hard shakes had put an atom on another element's site, or sunk one metal below another, which takes diffusion. The slab's middle, with 6 of its atoms, was held as in the crystal. The rest was relaxed on 12 k-points, and the energy is on 32 k-points, with Gaussian smearing of 0.07 eV and, where its faces differ, a dipole correction. A relaxation had that only if the slab has a gap and its two vacuum levels differ by over 1 eV. The closed cell has the same points in the plane, and its cut was opened by lengthening its third vector, with fewer points along that as it opens. All values are from plane waves to 600 eV and the PAW datasets Ga_h, O_GW_new and H_GW. Stresses were corrected for the basis's Pulay stress. Moments, parallel on each face, were tried on the atoms that lose bonds, in the rigid cut and in any low slab with a gap under 0.6 eV. A magnetic state is given if it's over 4 meV lower, so where moments are just setting in, a traction can be too high by a few per cent of the peak. PBEsol and r²SCAN+rVV10 repeated the key energies, and the traction at r²SCAN's peak, as single points on its structures, strained to their own lattices, but for r²SCAN+rVV10, which is on r²SCAN's. HSE06 repeated the relaxed work on the unstrained structures and 12 k-points, with r²SCAN's change to the finer mesh added. The other functionals had the starting moments of r²SCAN's magnetic states, and tried no others. But where the guest's odd electron had no moment, HSE06 was also run with the cell's moment held at 1 μB, and the lower state is given. Holding it raised the closed cell by 0.46 eV and raised the slab by 0.27 eV. Bader's charges are from critic2. Neighbours are listed out to 2.25 Å, or to 1.22 times the nearest one's distance if that is more, and gaps are those on the k-mesh. There is no spin–orbit coupling, zero-point motion or temperature.", "known_errors": "Values of this sort haven't been checked against measurements. In a few tests, a finer k-mesh, a thicker slab or single points in a second code, our DFT code, moved a guest's change in the relaxed work by about 0.01 eV, or under 1% of its cell's work. A harder search of 9 random cases moved none by over 0.01 eV. Those forms are included, but a face, or a guest on a site, may have a lower one too. The changes in the rigid work and the traction depend far more on the guest's form, and on how it lies to the cut: with N in AlN, two equally low forms give the first as 0.0 and −1.0 eV. ", "change_in_the_relaxed_work_eV_per_guest": {"r2SCAN": -0.66, "PBEsol": -0.47, "r2SCAN+rVV10": -0.69, "HSE06": -0.77}, "agreement_on_that_change": "The methods agree on the sign. They span 0.3 eV, or 46% of their mean size.", "change_in_the_relaxed_work_percent": {"r2SCAN": -43.7, "PBEsol": -34.5, "r2SCAN+rVV10": -35.2, "HSE06": -63.3}, "change_in_the_rigid_work_eV_per_guest": {"r2SCAN": -0.69, "PBEsol": -0.53, "r2SCAN+rVV10": -0.7}, "change_in_the_peak_traction_percent": {"r2SCAN": -43.8, "PBEsol": -40.7, "r2SCAN+rVV10": -40.3}, "agreement_on_the_traction's_change": "The methods agree on the sign. They span 3.5 percentage points, or 8% of their mean size.", "relaxed_work_of_separation_J_per_m2": {"with_guests": {"r2SCAN": 0.772, "PBEsol": 0.801, "r2SCAN+rVV10": 1.157, "HSE06": 0.405}, "clean": {"r2SCAN": 1.372, "PBEsol": 1.223, "r2SCAN+rVV10": 1.785, "HSE06": 1.103}}, "peak_traction_GPa": {"with_guests": {"r2SCAN": 9.02, "PBEsol": 9.15, "r2SCAN+rVV10": 10.5}, "clean": {"r2SCAN": 16.1, "PBEsol": 15.4, "r2SCAN+rVV10": 17.6}}, "cut": {"bonds_broken_in_the_cell": "2 Ga–O of 2.02 Å", "outermost_atoms": "1 O on both faces", "gap_between_its_atomic_planes_ang": 1.83}, "perfect_crystal_r2SCAN": {"space_group": "C2/m (12)", "conventional_cell_to_which_the_indices_refer": {"a_ang": 12.273, "b_ang": 3.045, "c_ang": 5.818, "beta": 103.79}, "gap_eV": 2.96, "atoms": [{"element": "O", "neighbours_ang": "1 Ga at 1.871, 1 Ga at 2.016, 2 Ga at 2.078", "bader_charge_e": -1.31}, {"element": "O", "neighbours_ang": "1 Ga at 1.837, 2 Ga at 1.947", "bader_charge_e": -1.3}, {"element": "Ga", "neighbours_ang": "3 O at 1.945, 1 O at 2.016, 2 O at 2.078", "bader_charge_e": 2.0}, {"element": "Ga", "neighbours_ang": "3 O at 1.840, 1 O at 1.871", "bader_charge_e": 1.92}, {"element": "O", "neighbours_ang": "2 Ga at 1.841, 1 Ga at 1.941", "bader_charge_e": -1.3}]}, "guest_in_the_crystal_r2SCAN": {"distance_from_the_cut's_middle_ang": 0.13, "neighbours_ang": "1 O at 0.980", "bader_charge_e": 0.63, "expansion_along_the_normal_ang": 0.41, "gap_eV": 0.0, "starts_on_the_coarser_mesh": [{"start": "one of the search's", "ended": "as the one given"}, {"start": "one of the search's", "energy_eV": 0.03, "distance_from_the_cut's_middle_ang": 3.15, "neighbours_ang": "1 O at 1.050, 1 O at 1.445"}, {"start": "one of the search's", "energy_eV": 0.18, "distance_from_the_cut's_middle_ang": 3.14, "neighbours_ang": "1 O at 1.015, 1 O at 1.673"}, {"start": "the largest empty sphere, with a moment", "energy_eV": 0.61, "distance_from_the_cut's_middle_ang": 0.49, "neighbours_ang": "1 O at 1.591, 2 Ga at 2.101", "moment_muB": 0.26}, {"start": "a shake of the best", "energy_eV": 0.0}], "structure": {"cell_ang": [[3.045, 0.0, 0.0], [0.0, 5.818, 0.0], [0.0, 2.893, 12.33]], "atoms_ang": ["O -1.457 1.588 0.992", "O -1.457 4.326 1.076", "Ga 0.065 2.849 1.155", "Ga -1.457 0.121 2.187", "O 0.065 0.066 3.190", "O 0.065 2.920 3.109", "Ga 1.588 2.921 4.226", "Ga 0.065 -0.089 5.154", "O 1.588 -1.296 5.144", "O 1.588 1.349 5.275", "O 0.065 0.141 7.136", "O 0.065 2.772 7.275", "Ga 1.588 1.573 7.295", "Ga 0.065 -1.433 8.162", "O 1.588 -1.411 9.228", "O 1.588 1.383 9.249", "Ga 3.110 1.402 10.283", "Ga 1.588 -1.566 11.161", "O 3.110 -2.820 11.283", "O 3.110 -0.146 11.432", "H -1.457 4.709 0.173"]}}, "guest_on_a_face_r2SCAN": {"face": "upper", "height_over_the_host's_outermost_atom_ang": 0.95, "neighbours_ang": "1 O at 0.976", "bader_charge_e": 0.6, "slab_gap_eV": 0.0, "work_function_eV": {"upper_face": 2.82, "lower_face": 4.04}, "starts_on_the_coarser_mesh": [{"start": "one of the search's", "ended": "as the one given"}, {"start": "one of the search's", "energy_eV": 0.25, "face": "upper", "height_over_the_host's_outermost_atom_ang": -2.25, "neighbours_ang": "1 O at 0.986, 1 O at 1.760"}, {"start": "one of the search's", "energy_eV": 0.53, "face": "upper", "height_over_the_host's_outermost_atom_ang": -2.11, "neighbours_ang": "1 O at 1.009, 1 O at 1.661"}, {"start": "a shake of the best", "energy_eV": 0.0}], "structure": {"cell_ang": [[3.045, 0.0, 0.0], [0.0, 5.818, 0.0], [0.0, 0.0, 22.6]], "atoms_ang": ["O -1.522 1.641 6.255", "O -1.522 4.162 6.278", "Ga 0.000 2.899 6.506", "Ga -1.522 -0.002 7.159", "O 0.000 0.010 8.235", "O 0.000 2.864 8.407", "Ga 1.523 2.901 9.411", "Ga 0.000 -0.097 10.206", "O 1.523 -1.308 10.277", "O 1.523 1.307 10.381", "O 0.000 0.123 12.210", "O 0.000 2.738 12.314", "Ga 1.523 1.527 12.385", "Ga 0.000 -1.463 13.200", "O 1.523 -1.441 14.286", "O 1.523 1.371 14.321", "Ga 3.045 1.491 15.335", "Ga 1.523 -1.633 16.232", "O 3.045 -2.804 16.364", "O 3.045 -0.072 16.457", "H 0.000 5.968 17.407"]}}, "clean_slab_r2SCAN": {"slab_gap_eV": 2.85, "ionisation_energy_of_the_highest_filled_level_which_may_be_a_surface_state_eV": 7.3, "largest_move_from_the_crystal's_sites_ang": 0.14}, "rigid_opening_with_guests_r2SCAN": {"columns": ["opening_ang", "energy_J_per_m2", "traction_GPa", "gap_eV"], "rows": ["0 | 0.0 | 0.42 | 0.0", "0.25 | 0.139 | 8.88 | 0.0", "0.34 | 0.22 | 9.02 | 0.0", "0.45 | 0.318 | 8.94 | 0.0", "0.65 | 0.48 | 7.7 | 0.0", "0.9 | 0.645 | 5.92 | 0.0", "1.4 | 0.865 | 3.43 | 0.0", "2.2 | 1.041 | 1.64 | 0.0", "apart | 1.182 | – | 0.0"]}, "rigid_opening_clean_r2SCAN": {"columns": ["opening_ang", "energy_J_per_m2", "traction_GPa", "gap_eV"], "rows": ["0 | 0.0 | 0.16 | 2.96", "0.25 | 0.247 | 15.6 | 2.82", "0.35 | 0.403 | 16.1 | 2.77", "0.45 | 0.565 | 16.0 | 2.71", "0.65 | 0.858 | 13.7 | 2.62", "0.9 | 1.148 | 10.4 | 2.52", "1.4 | 1.502 | 4.72 | 2.43", "2.2 | 1.721 | 1.37 | 2.45", "apart | 1.808 | – | 2.61"]}, "run_times": ["r²SCAN relaxation of the crystal, in VASP (10 atoms): 668 s on 32 vCPUs (AMD EPYC).", "a search of cuts and their faces on the learned potential PET-MAD (20 atoms): 112 s on 16 vCPUs (AMD EPYC).", "r²SCAN relaxation of a slab, in VASP, 5 runs (20 to 21 atoms): 348 to 669 s each on 16 vCPUs (AMD EPYC, Intel Xeon).", "r²SCAN relaxation of a slab, from a shake, in VASP, 2 runs (20 to 21 atoms): 556 to 903 s each on 16 vCPUs (AMD EPYC).", "a search of faces in a wider cell on the learned potential PET-MAD (20 atoms): 192 s on 16 vCPUs (AMD EPYC).", "a search of a guest's sites on the learned potential PET-MAD (20 atoms): 201 s on 16 vCPUs (AMD EPYC).", "r²SCAN single point of the closed cell, in VASP, 5 runs (20 to 21 atoms): 100 to 1,092 s each on 16 vCPUs (AMD EPYC, Intel Xeon).", "r²SCAN single point of a slab, in VASP, 6 runs (20 to 21 atoms): 152 to 2,961 s each on 16 vCPUs (AMD EPYC, Intel Xeon).", "r²SCAN single point of a partly opened cut, in VASP, 14 runs (20 to 21 atoms): 204 to 778 s each on 16 vCPUs (AMD EPYC, Intel Xeon).", "PBEsol relaxation of the crystal, in VASP (10 atoms): 133 s on 32 vCPUs (AMD EPYC).", "PBEsol single point of the closed cell, in VASP, 2 runs (20 to 21 atoms): 95 to 98 s each on 16 vCPUs (AMD EPYC, Intel Xeon).", "PBEsol single point of a slab, in VASP, 4 runs (20 to 21 atoms): 112 to 166 s each on 16 vCPUs (AMD EPYC, Intel Xeon).", "PBEsol single point of a partly opened cut, in VASP, 2 runs (20 to 21 atoms): 83 to 113 s each on 16 vCPUs (Intel Xeon).", "r²SCAN+rVV10 single point of the closed cell, in VASP, 2 runs (20 to 21 atoms): 590 to 715 s each on 16 vCPUs (AMD EPYC).", "r²SCAN+rVV10 single point of a slab, in VASP, 4 runs (20 to 21 atoms): 388 to 437 s each on 16 vCPUs (AMD EPYC).", "r²SCAN+rVV10 single point of a partly opened cut, in VASP, 2 runs (20 to 21 atoms): 631 to 751 s each on 16 vCPUs (AMD EPYC).", "HSE06 single point of the closed cell, in VASP, 3 runs (20 to 21 atoms): 791 to 1,906 s each on 32 vCPUs (AMD EPYC).", "HSE06 single point of a slab, in VASP, 3 runs (20 to 21 atoms): 1,400 to 2,106 s each on 32 vCPUs (AMD EPYC, Intel Xeon).", "a search of a guest's sites under the faces on the learned potential PET-MAD (20 atoms): 28 s on 16 vCPUs (AMD EPYC).", "r²SCAN trial of moments, in VASP, 9 runs (21 atoms): 286 to 714 s each on 16 vCPUs (AMD EPYC, Intel Xeon).", "a search of a guest's sites in the crystal on the learned potential PET-MAD (20 atoms): 63 s on 16 vCPUs (Intel Xeon).", "r²SCAN relaxation of the crystal with its guest, in VASP, 4 runs (21 atoms): 578 to 2,466 s each on 16 vCPUs (AMD EPYC).", "r²SCAN relaxation of the crystal with its guest, from a shake, in VASP (21 atoms): 1,606 s on 16 vCPUs (Intel Xeon)."]}